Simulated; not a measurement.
{"formula": "Ba4CeIr3O12", "space_group": "C2/m", "property": "magnetic ground state among collinear orders", "method": {"name": "r²SCAN", "program": "dft", "known_error": "On oxides and halides that come out as metals without a U in our tests, it told rightly whether a magnet has a net moment or is an antiferromagnet in 25 of 44, and gave moments to 32 of 38 that have no magnetic order. Its competing phases and elements may have used any of our builds. Put on one zero, their energies agreed within 0.13 meV per atom in nine of ten, but about one magnetic run in fifty ended in another state."}, "notes": ["The moments are spins alone, and a site's is that within a sphere whose radius is about 0.4 of its atom's shortest bond.", "A label such as Ir1 counts that element's sites, in the structure's order.", "The values with spin–orbit coupling rest on a further run, with no atom moved and the spins started along c. All the others leave it out.", "r²SCAN leaves the 4f electron of trivalent Ce at the Fermi level, which can make an insulator a metal. A partly filled 4f shell has several states in r²SCAN, and a calculation can end in one that is up to 0.1 eV per atom above the lowest.", "Without a U, r²SCAN can turn an insulating oxide or halide with moments into a metal.", "r²SCAN can give a metal moments that are too large, or that the real one lacks, and can choose the wrong order."], "caution": "Some of these results are doubtful; see the notes after them.", "structure": {"cell": {"a": 10.218, "b": 5.902, "c": 10.482, "beta": 110.51}, "sites": [["Ba", "4i", 0.1305, 0, 0.3926], ["Ba", "4i", 0.279, 0, 0.8493], ["Ce", "2a", 0, 0, 0], ["Ir", "2d", 0, 0.5, 0.5], ["Ir", "4i", 0.422, 0, 0.2447], ["O", "4i", 0.2279, 0, 0.1164], ["O", "4i", 0.378, 0, 0.6163], ["O", "8j", 0.0295, 0.262, 0.8624], ["O", "8j", 0.1199, 0.264, 0.6298]], "relaxed_in": "r²SCAN", "starting_structure": "a guess, made by putting other elements into another crystal's structure, and relaxing or resizing it with learned potentials"}, "values": {"magnetic_order": "ferromagnetic", "kind_of_order_is_decided_in_this_method": false, "net_moment_μB_per_formula_unit": 0.81, "magnetisation_T": 0.032, "site_moments_μB": {"Ir1": 0.05, "Ir2": 0.14, "O1": 0.03, "O2": 0.03}, "spin_polarisation_at_fermi_level_percent": -37, "with_spin_orbit": {"sizes_of_spin_moments_μB": {"Ir": {"from": 0.04, "to": 0.14}}, "net_spin_moment_μB_per_formula_unit": 0.78}, "without_it_on_the_same_k_points": {"sizes_of_spin_moments_μB": {"Ir": 0.12}, "net_spin_moment_μB_per_formula_unit": 0.86}, "list_of_orders": [{"order": "parallel spins", "energy_meV_per_magnetic_atom": 0}, {"order": "no moments", "energy_meV_per_magnetic_atom": 4.2}]}, "ground_state": {"method": "r²SCAN", "program": "dft", "energy_above_hull_meV_per_atom": 0}, "notes_on_the_results": {"notes": ["By their coarse meshes of k-points, the list's energies can be several meV off.", "The polarisation is averaged over about 0.1 eV, and is negative since it favours the minority spin.", "The magnetic order is undecided, since the lowest states are too close to rank with confidence. One of them has no moments, and the values are for another.", "This is the lowest state found from ten collinear starts. The list's distances and energies, per magnetic atom, are from rougher runs with fewer k-points, on the structure relaxed from parallel spins. With the full k-points, and relaxed only where that promised a gain, the best other state lies 3.0 meV per magnetic atom higher. The atoms that count as magnetic here are 2/3 of the Ir.", "The ground state's Fermi level lies about 0.3 eV below a gap of about 0.5 eV, with 1 hole between them for every 20 atoms. The majority spin has a gap of 0.74 eV, with the Fermi level within 0.05 eV of its lower edge.", "Spin–orbit coupling takes the ground state's density of states at the Fermi level from 0.33 to 0.41 per eV per atom."]}}